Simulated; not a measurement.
{"property": "nucleation of a metal on a surface: a small cluster, flat against heaped", "metal": "Au", "atoms": 2, "substrate": "bare wurtzite ZnO(10-10)", "series": ["Au clusters on bare wurtzite ZnO(10-10), by the number of atoms", "Clusters of 2 atoms on bare wurtzite ZnO(10-10), by the metal", "Clusters of 2 Au atoms, by the substrate"], "slab": "The slab was cut from the bulk crystal, with 4 bilayers, of which the lowest 2 are held. Its back is bare and relaxed. Its cell has 128 atoms.", "method": "Plane-wave PAW DFT, with a dipole correction, a 2×2 k-mesh shifted off Γ and 0.03 eV of Gaussian smearing, from which the energies are extrapolated to none. r²SCAN+rVV10 (cutoff 570 eV) chose the structures. PBEsol (510 eV) and rev-vdW-DF2 (510 eV) relaxed those again wherever they give a value, with no wider search. All are on r²SCAN+rVV10's lattice. HSE06+D3(BJ) (510 eV) gives single points on r²SCAN+rVV10's structures. In the DFT code each final energy had a search for lower electronic states with collinear spins, which doesn't try every magnetic order. There is no spin–orbit, zero-point or thermal term, and no vibrations were calculated. The free atom is in each method's lowest state, which needn't be the real atom's.", "search": "The learned potentials PET-MAD-S v1.6.0 and PET-OMat-S v1.0.0 (with D3) and a third one relaxed 350 random, grown and altered starts, and any that split or came within 4.3 Å of its periodic image was dropped. r²SCAN+rVV10 at 450 eV on a 1×1 k-mesh shifted off Γ began to relax 15 of their low structures, and went on with 6, of which 3 had the full settings. A potential also chose some of the relaxations' steps, but every structure here ends on DFT's own forces (at most 0.06 eV/Å, or 0.08 in the other relaxed methods).", "definitions": "A cluster is heaped if an atom sits on top of others, or stands over 1.2 Å above one and clearly further from the slab, so an upright one counts. Any other is called flat, and can be tilted, puckered or even three-dimensional. Either may be a saddle. One under which a bond of the slab has parted counts apart, as reacted. Reactions, alloying and defects weren't searched for. But for their difference, the energies are of the lower of flat and heaped, and a positive binding is a gain.", "known_errors": "This method missed our own marks against measurements. In r²SCAN+rVV10, dimers' binding on metals had a median error of 47% (0.09 eV; always guessing the measured median gives 34%), too strong in 6 of 14, with the right sign in 10 of 11 changes over 0.1 eV. Lone atoms' binding, nearly all on metals, had a median error of 26% (0.53 eV; always guessing the measured median gives 15%), too strong in 21 of 26, with the right sign in 48 of 62 changes over 0.1 eV. Whether the flat cluster of six is the lower gave the observed wetting in 50 of 59 pairs, and wrongly said 'wets' in 9 and 'does not wet' in 0, while guessing that metals alone are wetted gets 50. No nitride, silica or passivated face was among these. A search of twice the effort from another seed, on 25 random pairs of this sort, ended over 0.1 eV lower for 8 of 129 structures and as much higher for 1 (by at most 1.2 eV, or 11% of that one's binding against free atoms). It found 6 forms that the first hadn't, and missed 3. With a denser mesh (and a metal one layer thicker) or a wider sheet, the binding per atom of 12 clusters of four against free atoms moved by at most 0.09 eV (2%). Heaped less flat moved by at most 0.11 eV (10% of its mean size), but for one case whose new search missed the lowest heap, by 2.0 eV.", "energies_eV": {"heaped less flat, for the whole cluster (positive if flat is lower)": {"r²SCAN+rVV10": 0.91, "PBEsol": 0.78, "rev-vdW-DF2": 0.73, "HSE06+D3(BJ)": 0.73}, "binding per atom, against lone adatoms": {"r²SCAN+rVV10": 0.88, "PBEsol": 0.99, "rev-vdW-DF2": 0.88, "HSE06+D3(BJ)": 0.91}, "binding of the last atom, against a lone adatom": {"r²SCAN+rVV10": 1.77, "PBEsol": 1.98, "rev-vdW-DF2": 1.75, "HSE06+D3(BJ)": 1.82}, "energy per atom over the bulk metal": {"r²SCAN+rVV10": 1.17, "PBEsol": 1.21, "rev-vdW-DF2": 1.02}, "binding per atom, against free atoms": {"r²SCAN+rVV10": 2.65, "PBEsol": 2.52, "rev-vdW-DF2": 2.35, "HSE06+D3(BJ)": 2.33}}, "agreement_on_the_sign": {"heaped less flat, for the whole cluster (positive if flat is lower)": "all 4 methods agree", "binding per atom, against lone adatoms": "all 4 methods agree"}, "structures_in_r²SCAN+rVV10": {"surface_cell_ang": [[12.9, 0.0], [0.0, 10.39]], "flat": {"shape": "a line", "raised_atoms": 0, "distances_between_neighbours_ang": [2.52], "each_atom's_nearest_in_the_slab_ang": ["O 2.13", "Zn 2.61, Zn 2.75"], "heights_over_the_clean_slab's_highest_atom_but_H_ang": [1.51, 2.11], "largest_move_of_a_slab_atom_but_H_ang": 0.34, "bader_charge_e": -0.01, "atoms'_Hirshfeld_moments_muB": [0.0, 0.0], "moment_of_the_cell_muB": 0.0, "highest_filled_and_lowest_empty_level_on_the_mesh_from_the_vacuum_eV": [-5.87, -4.02], "binding_within_the_cluster_lifted_off_and_frozen_eV": 2.45, "binding_of_that_frozen_cluster_to_the_slab_eV": 2.84, "distance_to_its_periodic_image_ang": 8.3, "atoms_from_its_middle_ang": ["Au 0.58 -1.08 -0.30", "Au -0.58 1.08 0.30"], "nearest_slab_atoms_ang": ["O 1.24 -2.49 -1.76", "Zn 1.14 0.93 -1.84", "Zn -1.92 0.89 -1.93", "Zn -0.42 -1.77 -2.75", "O -1.98 2.78 -1.77", "O -0.38 0.18 -2.90", "O -1.96 -2.42 -1.83", "O 1.23 2.80 -1.85", "Zn 2.86 -1.77 -2.63"]}, "heaped": {"shape": "a line", "raised_atoms": 1, "distances_between_neighbours_ang": [2.47], "each_atom's_nearest_in_the_slab_ang": ["Zn 4.35", "O 2.14"], "heights_over_the_clean_slab's_highest_atom_but_H_ang": [3.94, 1.87], "largest_move_of_a_slab_atom_but_H_ang": 0.22, "bader_charge_e": -0.1, "atoms'_Hirshfeld_moments_muB": [0.0, 0.0], "moment_of_the_cell_muB": 0.0, "highest_filled_and_lowest_empty_level_on_the_mesh_from_the_vacuum_eV": [-6.08, -4.51], "binding_within_the_cluster_lifted_off_and_frozen_eV": 2.47, "binding_of_that_frozen_cluster_to_the_slab_eV": 1.92, "distance_to_its_periodic_image_ang": 9.5, "atoms_from_its_middle_ang": ["Au 0.36 -0.57 1.03", "Au -0.36 0.57 -1.03"], "nearest_slab_atoms_ang": ["O -0.90 1.30 -2.98", "Zn -0.91 -0.67 -3.12", "Zn 0.74 1.92 -3.80", "O 2.31 1.33 -2.90"]}}, "states_in_HSE06+D3(BJ)": {"flat": {"moment_of_the_cell_muB": 0.0, "highest_filled_and_lowest_empty_level_on_the_mesh_from_the_vacuum_eV": [-6.43, -3.5]}, "heaped": {"moment_of_the_cell_muB": 0.0, "highest_filled_and_lowest_empty_level_on_the_mesh_from_the_vacuum_eV": [-6.39, -4.03]}, "clean slab": {"band_edges_from_the_vacuum_on_a_2x2_mesh_through_Gamma_eV": [-6.7, -4.17]}, "D3's_part_of_heaped_less_flat_which_can_jump_with_coordination_eV": 0.26}, "lone_adatom": {"binding_against_the_free_atom_eV": {"r²SCAN+rVV10": 1.76, "PBEsol": 1.53, "rev-vdW-DF2": 1.47, "HSE06+D3(BJ)": 1.41}, "in_r²SCAN+rVV10": {"each_atom's_nearest_in_the_slab_ang": ["O 2.19"], "heights_over_the_clean_slab's_highest_atom_but_H_ang": [1.65], "largest_move_of_a_slab_atom_but_H_ang": 0.37, "bader_charge_e": -0.04, "atoms'_Hirshfeld_moments_muB": [0.6], "moment_of_the_cell_muB": 1.0, "highest_filled_and_lowest_empty_level_on_the_mesh_from_the_vacuum_eV": [-5.7, -4.54]}}, "free_atom's_unpaired_electrons": {"r²SCAN+rVV10": 1.0, "PBEsol": 1.0, "rev-vdW-DF2": 1.0, "HSE06+D3(BJ)": 1.0}, "bulk_metal_cohesive_energy_eV": {"r²SCAN+rVV10": 3.82, "PBEsol": 3.73, "rev-vdW-DF2": 3.37}, "clean_slab_in_r²SCAN+rVV10": {"band_edges_from_the_vacuum_on_a_2x2_mesh_through_Gamma_eV": [-5.91, -4.65]}, "run_times": ["relaxations with a learned potential, and not DFT, 6 runs (129 to 130 atoms): 1 to 6 s each on one shared H100.", "search for a cluster's structures on the learned potential PET-MAD-S v1.6.0, 2 runs (129 to 130 atoms): 295 to 436 s each on 8 vCPUs (AMD EPYC).", "search for a cluster's structures on the learned potential PET-OMat-S v1.0.0, 2 runs (129 to 130 atoms): 203 to 373 s each on 8 vCPUs (AMD EPYC).", "r²SCAN+rVV10 points of a first look at a cluster, in the DFT code, 8 runs (129 to 130 atoms): 129 to 448 s each on 8 vCPUs (AMD EPYC, AMD EPYC 9755, Intel Xeon).", "r²SCAN+rVV10 points of a first look at a cluster (first steps chosen on PET-MAD-S v1.6.0, corrected to them), in the DFT code, 6 runs (129 to 130 atoms): 163 to 463 s each on 8 vCPUs (AMD EPYC, Intel Xeon).", "r²SCAN+rVV10 points of a first look at a cluster (first steps chosen on PET-OMat-S v1.0.0, corrected to them), in the DFT code, 9 runs (129 to 130 atoms): 146 to 445 s each on 8 vCPUs (AMD EPYC, AMD EPYC 9755, Intel Xeon).", "r²SCAN+rVV10 points that relax a cluster (first steps chosen on PET-OMat-S v1.0.0, corrected to them), in the DFT code, 4 runs (129 to 130 atoms): 337 to 638 s each on 8 vCPUs (AMD EPYC 9755, Intel Xeon).", "r²SCAN+rVV10 points that relax a cluster, in the DFT code, 2 runs (130 atoms): 79 to 87 s each on 8 vCPUs (Intel Xeon).", "r²SCAN+rVV10 points that relax a cluster, with the search for lower states (first steps chosen on PET-OMat-S v1.0.0, corrected to them), in the DFT code, 2 runs (129 to 130 atoms): 566 to 898 s each on 16 vCPUs (AMD EPYC 9755, Intel Xeon 6975P-C).", "r²SCAN+rVV10 points that relax a cluster, with the search for lower states, in the DFT code, 2 runs (130 atoms): 496 to 837 s each on 16 vCPUs (Intel Xeon).", "PBEsol points that relax a cluster, with the search for lower states (first steps chosen on PET-OMat-S v1.0.0, corrected to them), in the DFT code, 2 runs (129 to 130 atoms): 210 to 672 s each on 16 vCPUs (AMD EPYC, AMD EPYC 9755).", "rev-vdW-DF2 points that relax a cluster, with the search for lower states (first steps chosen on PET-OMat-S v1.0.0, corrected to them), in the DFT code, 2 runs (129 to 130 atoms): 243 to 531 s each on 16 vCPUs (AMD EPYC 9755, Intel Xeon 6975P-C).", "HSE06+D3(BJ) single point of a cluster on its slab, with the search for lower states, in the DFT code, 3 runs (129 to 130 atoms): 1,678 to 2,477 s each on 32 vCPUs (AMD EPYC).", "r²SCAN+rVV10 single points of a cluster lifted off its slab, with the search for lower states, in the DFT code, 2 runs (2 atoms): 49 to 61 s each on 8 vCPUs (AMD EPYC 9755).", "PBEsol points that relax a cluster, with the search for lower states, in the DFT code (130 atoms): 266 s on 16 vCPUs (AMD EPYC 9755).", "rev-vdW-DF2 points that relax a cluster, with the search for lower states, in the DFT code (130 atoms): 830 s on 16 vCPUs (Intel Xeon).", "r²SCAN+rVV10 relaxation of a clean slab (128 atoms): 218 s on 16 vCPUs (AMD EPYC).", "test of whether clusters break a slab's bonds, on the learned potential PET-MAD-S v1.6.0 (132 atoms): 177 s on 4 vCPUs (AMD EPYC).", "test of whether clusters break a slab's bonds, on the learned potential PET-OMat-S v1.0.0 (132 atoms): 135 s on 4 vCPUs (AMD EPYC).", "drawing of a cluster's random starts, 14 runs (129 to 134 atoms): 3 to 5 s each on 4 vCPUs (AMD EPYC, Intel Xeon).", "PBEsol relaxation of a clean slab, 2 runs (128 atoms): 20 to 244 s each on 16 vCPUs (AMD EPYC).", "rev-vdW-DF2 relaxation of a clean slab, 2 runs (128 atoms): 34 to 273 s each on 16 vCPUs (AMD EPYC).", "r²SCAN+rVV10 single point of a clean slab, with the search for lower states, in the DFT code (128 atoms): 152 s on 16 vCPUs (AMD EPYC).", "r²SCAN+rVV10 states of a free atom in the DFT code (1 atoms): 41 s on 8 vCPUs (AMD EPYC).", "r²SCAN+rVV10 relaxation of a bulk metal in the DFT code (1 atoms): 11 s on 8 vCPUs (AMD EPYC).", "r²SCAN+rVV10 single point of a clean slab, for its band edges, in the DFT code (128 atoms): 11 s on one H200.", "PBEsol single point of a clean slab, with the search for lower states, in the DFT code (128 atoms): 90 s on 16 vCPUs (AMD EPYC).", "PBEsol states of a free atom in the DFT code (1 atoms): 11 s on 8 vCPUs (AMD EPYC).", "PBEsol relaxation of a bulk metal in the DFT code (1 atoms): 8 s on 8 vCPUs (AMD EPYC).", "rev-vdW-DF2 single point of a clean slab, with the search for lower states, in the DFT code (128 atoms): 140 s on 16 vCPUs (AMD EPYC).", "rev-vdW-DF2 states of a free atom in the DFT code (1 atoms): 26 s on 8 vCPUs (AMD EPYC).", "rev-vdW-DF2 relaxation of a bulk metal in the DFT code (1 atoms): 9 s on 8 vCPUs (AMD EPYC).", "HSE06+D3(BJ) single point of a clean slab, with the search for lower states, in the DFT code (128 atoms): 55 s on one H200.", "HSE06+D3(BJ) states of a free atom in the DFT code (1 atoms): 36 s on 8 vCPUs (AMD EPYC).", "HSE06+D3(BJ) single point of a clean slab, for its band edges, in the DFT code (128 atoms): 12 s on one H200."]}